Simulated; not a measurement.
{"series": "The size of As on a site of O in crystals with a gap, at the charge +1", "what_changes": "the host", "about": "These values are gathered from the members' own records, and the series may have further members that aren't given here. A pair of members is compared in the methods that have both. The methods disagree on it if two put it in opposite orders, each by more than any stated margin, and it's otherwise too close to tell if one is within that margin. Signs are counted likewise. A percentage is null where the mean size is within the margin. Agreement between methods doesn't show that they're right.", "quantities": [{"quantity": "the relaxation volume with the Fermi level tied to the conduction band's edge, in Å³", "methods_and_checks": ["Plane-wave PAW DFT, from supercells' stresses, with each method on its own lattice. Against measurements, and as a share of their mean size, HSE06 missed the volumes of 12 dopants in Si, Ge, GaAs and diamond by 20% on average, the pressure shifts of 16 levels in Si, Ge, GaAs and InP by 19%, and the traceless dipoles of 6 defects in Si and diamond by 26%, with every clear sign right. Most of those levels' shifts are largely the band's own. No other host was checked, and so no oxide or nitride."], "members": [{"member": "bixbyite In2O3", "HSE06": 24.3, "DD-r²SCAN": 23.3, "r²SCAN": 23.6}, {"member": "monoclinic HfO2", "HSE06": 9.1, "DD-r²SCAN": 9.7, "r²SCAN": 9.7}, {"member": "monoclinic ZrO2", "HSE06": 12.6, "DD-r²SCAN": 16.0, "r²SCAN": 16.0}, {"member": "wurtzite ZnO", "HSE06": 20.5, "DD-r²SCAN": 20.0, "r²SCAN": 18.9}, {"member": "α-Al2O3", "HSE06": 27.7, "DD-r²SCAN": 27.1, "r²SCAN": 27.6}, {"member": "α-quartz", "note": "This volume may depend on the supercell."}, {"member": "β-Ga2O3", "HSE06": 25.4, "DD-r²SCAN": 24.6, "r²SCAN": 24.8}]}]}